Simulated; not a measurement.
{"formula": "LiRhP2O7", "space_group": "P2_1", "property": "Bader charges", "method": {"name": "r²SCAN, with Bader's analysis of the density", "program": "our DFT code", "known_error": "In our tests on over 100 crystals, our DFT code's and VASP's mean charges of an element differed by 0.01 e in the median, and by about 0.3 e at most, in perchlorates, where our DFT code's match a calculation with all the electrons."}, "notes": ["Sites are numbered by element in the order of the structure's list, and are given only where an element's atoms differ by 0.05 e or more.", "A Bader charge is not an oxidation state: in a salt it's usually smaller, and in an alloy it also counts how the atoms share the space.", "Our own script averages the atoms' charges, and gives any maximum of the density on a bond between two like atoms of a non-metal or metalloid to those atoms.", "The remaining notes are on the crystal's structure and ground state.", "In our tests on compounds of Rh, Ir, Pd, Pt or Au with oxygen or a halogen, the gap in r²SCAN was typically 30 to 50% narrower than HSE06's, which may itself be too wide."], "values": {"mean_charges_e": {"Li": 0.92, "Rh": 1.56, "P": 3.88, "O": -1.46}, "charges_of_unlike_sites_e": {"O1": -1.4, "O2": -1.46, "O3": -1.46, "O4": -1.44, "O5": -1.41, "O6": -1.45, "O7": -1.6}, "mean_basin_volumes_Å3": {"Li": 3.5, "Rh": 11.9, "P": 2.8, "O": 15.2}}, "structure": {"cell": {"a": 4.786, "b": 8.089, "c": 6.989, "beta": 108.57}, "sites": [["Li", "2a", 0.18, 0, 0.1803], ["Rh", "2a", 0.2141, 0.6356, 0.2237], ["P", "2a", 0.2076, 0.9205, 0.5865], ["P", "2a", 0.4029, 0.3157, 0.024], ["O", "2a", 0.0692, 0.449, 0.3571], ["O", "2a", 0.1306, 0.8328, 0.384], ["O", "2a", 0.1965, 0.1678, 0.9823], ["O", "2a", 0.2423, 0.4811, 0.0033], ["O", "2a", 0.3807, 0.0786, 0.5851], ["O", "2a", 0.3894, 0.8219, 0.1011], ["O", "2a", 0.4106, 0.7897, 0.7448]], "relaxed_in": "r²SCAN", "starting_structure": "a guess, made by putting other elements into another crystal's structure, and relaxing or resizing it with learned potentials"}, "ground_state": {"method": "r²SCAN", "program": "our DFT code", "energy_above_hull_meV_per_atom": 0, "magnetic_order": "none"}, "run_times": {"this_property": ["Our DFT code, r²SCAN single point with Bader charges (22 atoms, 144 k-points): 20 s on 16 vCPUs (Intel Xeon)."]}}